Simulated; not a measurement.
{"formula": "Ti3Se", "space_group": "I-4", "property": "plasma frequency and Fermi velocity", "method": {"name": "r²SCAN", "program": "The DFT code and BoltzTraP2 26.3.1", "known_error": "In our tests on 28 metals, its plasma frequencies missed the measured ones by 13% in the median and were mostly too high, most of all in the magnets Fe and FeSn, at 1.7 and 2.6 times the measured."}, "notes": ["BoltzTraP2 interpolated the bands from 294 irreducible k-points. The sums over the Fermi surface are at 300 K, without spin–orbit coupling. The plasma frequency is Drude's, unscreened. All electrons are taken to have one mean free path λ, which isn't calculated. Correlations that make electrons heavier are left out."], "values": {"plasma_frequency_eV": 1.48, "rms_fermi_velocity_1e5_m_per_s": 1.36, "resistivity_times_mean_free_path_1e-16_ohm_m2": 32.8, "lowest_plasma_frequency_eV": 1.22, "highest_plasma_frequency_eV": 1.59, "resistivity_times_mean_free_path_along_best_axis_1e-16_ohm_m2": 29.0, "resistivity_times_mean_free_path_along_worst_axis_1e-16_ohm_m2": 44.7}, "structure": {"cell": {"a": 10.165, "c": 5.027}, "sites": [["Ti", "8g", 0.0205, 0.1408, 0.2294], ["Ti", "8g", 0.0827, 0.603, 0.035], ["Ti", "8g", 0.183, 0.7171, 0.4937], ["Se", "8g", 0.0357, 0.2106, 0.7271]], "relaxed_in": "r²SCAN", "starting_structure": "a guess, made by putting other elements into a known structure and scaling its cell"}, "ground_state": {"method": "r²SCAN", "program": "dft", "energy_above_hull_meV_per_atom": 0, "magnetic_order": "none"}, "notes_on_the_results": {"notes": ["The plasma frequency is 1.59 eV in the ab plane and 1.22 along c, with a root mean square of 1.48. On their own k-mesh, these sums have 0.74 states per eV and atom at the Fermi level.", "The resistivity times λ is 29.0 × 10⁻¹⁶ Ω m² in the ab plane and 44.7 along c, with a harmonic mean of 32.8."]}, "run_times": {"this_property": ["r²SCAN single point with band energies, 5 runs (16 atoms, 160 k-points): from 20 s (bands at 50 k-points) to 62 s (bands at 320 k-points) on 16 vCPUs (AMD EPYC), summing to 3.6 min.", "BoltzTraP2, band interpolation and Boltzmann transport, 3 runs (16 atoms, 9 bands): from 3 s (294 irreducible k-points) to 4 s (143 irreducible k-points) on 4 vCPUs (Intel Xeon), summing to 11 s.", "Together these used 58 vCPU-minutes."]}}